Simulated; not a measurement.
{"material": "Pa-3 ZnSe₂(110) on Pnma LaYO₃(001)", "family": "junctions of semiconductors and insulators", "design": {"substrate": "LaYO3", "film": "ZnSe2", "fit": 1}, "method": "One abrupt interface between two stoichiometric slabs in vacuum, at 0 K, with the film strained to the substrate. Indices are on the axes of each space group's standard setting. Each crystal was relaxed beforehand in r²SCAN+rVV10 in VASP. The learned potential PET-MAD ranked its faces and endings, and with D3 chose the arrangement, and but for magnetic metals and some other magnets set the film's thinning and inner displacements and each slab's far face, which DFT holds as they are. r²SCAN+rVV10 in our DFT code (PAW, 480 eV, dipole correction) relaxed up to 6 Å on each side of the interface, and the same atoms of each slab alone, for up to three pairs of endings. The values are those of the pair with the highest work of separation less the cost of its two cuts, which is the potential's less what the bare slabs gain in DFT. That pair's bare substrate is then looked up in a table, made once beforehand, of the slabs that this library's calculations relaxed for the same cut of that face. The lowest in the same cell and on the same k-mesh is taken, unless one on another mesh, or in a smaller cell that tiles this one, is clearly lower. Any with more paired anions is passed over. The table's slab is run as it stands, in this cell and on this k-mesh, and here it's 0.09 J/m² lower than the search's own. So the work of separation, the substrate's bare levels and the dipole are that slab's. The bare film is the search's own, and may not be its lowest. The field that carries the joined cell's band edges to the interface is still fitted with the search's own slab. Band edges are those of the unstrained bulk crystals in HSE06, plus any spin–orbit shift, lined up by the atoms' potentials in each slab's middle, and followed to the interface along any field there. The spin–orbit shifts of LaYO₃ and ZnSe₂ are from r²SCAN in VASP.", "check_against_measurements": {"summary": "The valence offsets were compared with published measurements on 103 pairs, whatever face was measured, and the conduction offsets on 40, many of them derived from measured gaps. They were 0.91 and 0.93 eV off (root mean square). Half of the valence offsets were within 0.38 eV, but 19 missed by over 1 eV, and the worst by 3.9 eV. Sorted afterwards, those with a face that is said to be made neutral by a partly filled plane, or with a warning of a field, did no better than predicting no change, and those with a gap of over 6 eV were about 1.2 eV off. The work and the dipole are unchecked. About a fifth of the library was added after this comparison: most of its magnets, ordered alloys and semimetals, every crystal of over 24 atoms, and those with Pr, Nd or a noble gas.", "properties": {"valence offset": {"bar": "missed, with a mean error in a change of 0.92 eV, against a bar of 0.35 and 1.76 for predicting no change", "least_change_taken_as_resolved": "0.95 eV"}, "conduction offset": {"bar": "missed, with a mean error in a change of 0.70 eV, against a bar of 0.35 and 1.42 for predicting no change", "least_change_taken_as_resolved": "0.95 eV"}}}, "warnings": ["Nothing tests how far the two crystals would react in time, or whether this interface could be grown. Other faces, endings or oxygen contents can give very different values."], "caution": "Some of these results are doubtful; see the notes after them.", "substrate": {"formula": "LaYO3", "space_group": "Pnma", "lattice_lengths_A": [6.075, 8.487, 5.868], "face": "(001)", "cells_in_the_ending": 1, "outer_planes_before_relaxing": "O₂, O at 0.4 Å, La₂Y₂ at 1.1 Å, O at 1.9 Å", "on_the_relaxed_bare_face": "each element's outermost atom lies at a depth of 0.0 Å for O, 0.5 Å for La and 0.8 Å for Y", "hse06_gap_eV": 6.29, "r2scan_rvv10_gap_without_spin_orbit_coupling_eV": 4.99, "spin_orbit_coupling_included": true, "bare_ionisation_energy_eV": 6.18, "bare_electron_affinity_eV": -0.12}, "film": {"formula": "ZnSe2", "space_group": "Pa-3", "lattice_lengths_A": [6.28, 6.28, 6.28], "face": "(110)", "cells_in_the_ending": 1, "outer_planes_before_relaxing": "Se, Zn₂Se₂ at 1.0 Å, Se₂ at 2.1 Å (the cut goes through a plane of Se₂, and leaves it partly filled, with Se)", "on_the_relaxed_bare_face": "each element's outermost atom lies at a depth of 0.0 Å for Se and 1.4 Å for Zn", "note": "The lattice lengths are the unstrained crystal's, and the bare levels the strained film's.", "hse06_gap_eV": 1.65, "r2scan_rvv10_gap_without_spin_orbit_coupling_eV": 1.12, "spin_orbit_coupling_included": true, "bare_ionisation_energy_eV": 5.41, "bare_electron_affinity_eV": 3.76}, "fit": "1 cell of ZnSe₂(110) on 1 of LaYO₃(001), with [001] along [100], in 51.6 Å² and 130 atoms; the film is strained by −3.3% and −4.4% in the plane and +3.2% along its normal", "values": {"valence_offset_eV": 1.74, "conduction_offset_eV": -2.9, "work_of_separation_J_per_m2": 1.25, "shortest_distance_across_A": 1.92, "interface_dipole_eV": 0.98, "alignment": "straddling (type I), with the lower conduction edge in ZnSe₂ and the higher valence edge in ZnSe₂"}, "standard_errors": {}, "definitions": {"valence_offset_eV": "The film's valence edge less the substrate's.", "conduction_offset_eV": "The film's conduction edge less the substrate's.", "work_of_separation_J_per_m2": "The energy to part the interface into two relaxed slabs, with the film still strained.", "shortest_distance_across_A": "The shortest distance between an atom of the substrate and one of the film.", "interface_dipole_eV": "How far joining raises the film's levels against the substrate's, from where a common vacuum level puts them."}, "search": ["the learned potential PET-MAD, with D3's dispersion, relaxed 32 placings, and has a work of separation of 1.39 J/m² for this one, against its own bare slabs", "LaYO₃ ends, before relaxing and in one cell of its face, in O₂, O at 0.4 Å, La₂Y₂ at 1.1 Å, O at 1.9 Å", "ZnSe₂ ends, before relaxing and in one cell of its face, in Se, Zn₂Se₂ at 1.0 Å, Se₂ at 2.1 Å (the cut goes through a plane of Se₂, and leaves it partly filled, with Se)"], "other_endings": [], "bonding": "shortest distance across 1.92 Å (Zn–O, the film's atom first); contacts within 1.17 times their covalent radii and 0.7 Å of both atoms' shortest: Zn–O 3.9 per nm² at 1.92–1.93 Å, Se–Y 5.8 per nm² at 2.95–3.51 Å, Se–La 7.8 per nm² at 3.18–3.66 Å", "structure": {"cell_A": [[6.075, 0.0, 0.0], [0.0, 8.487, 0.0], [0.0, 0.0, 56.0]], "symbols": "O O O La Y Y La O O O O O O La Y Y La O O O O O O La Y Y La O O O O O O La Y Y La O O O O O O La Y Y La O O O O O O La Y Y La O O O O O O La Y Y La O O O Se Zn Zn Se Se Se Se Zn Zn Se Se Se Se Zn Zn Se Se Se Se Zn Zn Se Se Se Se Zn Zn Se Se Se Se Zn Zn Se Se Se Se Zn Zn Se Se Se Se Zn Zn Se Se Se Se Zn Zn Se Se Se Se Zn Zn Se Se Se", "substrate_atoms": 70, "positions_from_the_learned_potential_A": [[2.26, 4.06, 6.55], [2.26, 0.18, 6.55], [0.55, 6.37, 6.96], [3.26, 2.12, 7.25], [0.22, 8.47, 7.41], [0.23, 4.27, 7.41], [2.94, 6.37, 7.07], [5.65, 2.12, 7.55], [4.31, 4.89, 8.45], [4.3, 7.84, 8.44], [1.01, 4.53, 9.37], [1.01, 8.21, 9.37], [2.72, 2.12, 9.49], [5.75, 6.36, 10.13], [3.07, 8.47, 10.22], [3.07, 4.26, 10.22], [0.36, 2.12, 10.4], [3.39, 6.37, 11.01], [4.9, 3.66, 11.38], [4.9, 0.59, 11.38], [1.86, 3.66, 12.06], [1.86, 0.59, 12.06], [0.36, 6.37, 12.43], [3.34, 2.12, 13.1], [0.0, 0.0, 13.19], [0.0, 4.24, 13.19], [2.74, 6.37, 13.28], [5.71, 2.12, 13.95], [4.22, 4.83, 14.32], [4.22, 7.9, 14.32], [1.18, 4.83, 15.0], [1.18, 7.9, 15.0], [2.67, 2.12, 15.36], [5.77, 6.37, 16.03], [3.04, 0.0, 16.12], [3.04, 4.24, 16.12], [0.3, 2.12, 16.22], [3.4, 6.37, 16.89], [4.9, 3.66, 17.25], [4.9, 0.59, 17.25], [1.86, 3.66, 17.93], [1.86, 0.59, 17.93], [0.36, 6.37, 18.29], [3.34, 2.12, 18.96], [0.0, 0.0, 19.06], [0.0, 4.24, 19.06], [2.74, 6.37, 19.15], [5.71, 2.12, 19.82], [4.22, 4.83, 20.18], [4.22, 7.9, 20.18], [1.24, 4.84, 20.83], [1.28, 7.82, 20.78], [2.68, 2.15, 21.27], [5.78, 6.36, 21.89], [3.04, 0.02, 21.99], [3.05, 4.26, 22.0], [0.29, 2.18, 22.12], [3.35, 6.39, 22.8], [5.12, 4.06, 22.89], [5.15, 0.26, 22.77], [1.92, 3.8, 23.96], [1.88, 0.69, 23.8], [0.41, 6.37, 24.28], [3.1, 2.17, 25.18], [5.97, 0.02, 24.75], [5.96, 4.24, 24.9], [2.75, 6.27, 24.97], [5.4, 2.13, 24.94], [3.97, 4.49, 25.96], [4.11, 8.09, 25.88], [5.0, 6.47, 49.45], [0.92, 2.11, 47.98], [0.91, 6.34, 48.1], [4.78, 3.06, 48.58], [3.23, 1.23, 48.51], [3.41, 6.31, 47.67], [0.25, 8.46, 46.96], [4.1, 4.18, 46.35], [3.85, 0.08, 46.27], [1.71, 3.34, 46.01], [0.32, 5.21, 45.98], [1.66, 0.02, 45.06], [4.68, 2.14, 44.78], [0.98, 6.39, 43.79], [0.97, 2.14, 43.79], [4.68, 7.35, 43.79], [3.35, 5.43, 43.79], [3.33, 2.14, 42.83], [0.29, 4.27, 42.47], [4.01, 0.02, 41.5], [4.02, 4.27, 41.5], [1.64, 7.55, 41.5], [0.31, 0.98, 41.5], [1.66, 4.26, 40.54], [4.7, 6.39, 40.18], [0.98, 2.15, 39.21], [0.97, 6.38, 39.21], [4.68, 3.1, 39.21], [3.35, 1.19, 39.21], [3.33, 6.38, 38.25], [0.29, 0.03, 37.89], [4.01, 4.27, 36.92], [4.02, 0.02, 36.92], [1.64, 3.31, 36.92], [0.31, 5.22, 36.92], [1.66, 0.02, 35.96], [4.7, 2.15, 35.6], [0.98, 6.39, 34.63], [0.97, 2.14, 34.63], [4.68, 7.35, 34.63], [3.35, 5.43, 34.63], [3.33, 2.14, 33.67], [0.29, 4.27, 33.31], [4.02, 0.04, 32.36], [4.01, 4.26, 32.38], [1.64, 7.56, 32.35], [0.32, 0.99, 32.36], [1.66, 4.26, 31.39], [4.7, 6.36, 31.08], [1.0, 2.17, 30.1], [0.94, 6.39, 30.11], [4.67, 3.09, 30.01], [3.36, 1.16, 30.06], [3.31, 6.3, 29.18], [0.21, 0.04, 28.84], [4.03, 4.3, 27.88], [4.11, 8.19, 27.81], [1.58, 3.18, 27.78], [0.54, 5.3, 27.72], [1.72, 0.03, 27.06]], "relaxed_positions_A": [[2.26, 4.06, 6.55], [2.26, 0.18, 6.55], [0.55, 6.37, 6.96], [3.26, 2.12, 7.25], [0.22, 8.47, 7.41], [0.23, 4.27, 7.41], [2.94, 6.37, 7.07], [5.65, 2.12, 7.55], [4.31, 4.89, 8.45], [4.3, 7.84, 8.44], [1.01, 4.53, 9.37], [1.01, 8.21, 9.37], [2.72, 2.12, 9.49], [5.75, 6.36, 10.13], [3.07, 8.47, 10.22], [3.07, 4.26, 10.22], [0.36, 2.12, 10.4], [3.39, 6.37, 11.01], [4.9, 3.66, 11.38], [4.9, 0.59, 11.38], [1.86, 3.66, 12.06], [1.86, 0.59, 12.06], [0.36, 6.37, 12.43], [3.34, 2.12, 13.1], [0.0, 0.0, 13.19], [0.0, 4.24, 13.19], [2.74, 6.37, 13.28], [5.71, 2.12, 13.95], [4.22, 4.83, 14.32], [4.22, 7.9, 14.32], [1.18, 4.83, 15.0], [1.18, 7.9, 15.0], [2.67, 2.12, 15.36], [5.77, 6.37, 16.03], [3.04, 0.0, 16.12], [3.04, 4.24, 16.12], [0.3, 2.12, 16.22], [3.4, 6.37, 16.89], [4.9, 3.66, 17.25], [4.9, 0.59, 17.25], [1.86, 3.66, 17.93], [1.86, 0.59, 17.93], [0.36, 6.37, 18.29], [3.34, 2.12, 18.96], [0.0, 0.0, 19.06], [0.0, 4.24, 19.06], [2.74, 6.37, 19.15], [5.71, 2.12, 19.82], [4.22, 4.83, 20.18], [4.22, 7.9, 20.18], [1.23, 4.82, 20.84], [1.27, 7.85, 20.8], [2.7, 2.15, 21.29], [5.78, 6.37, 21.88], [3.04, 0.02, 21.99], [3.05, 4.25, 21.99], [0.29, 2.17, 22.1], [3.35, 6.38, 22.79], [5.1, 4.02, 22.91], [5.13, 0.27, 22.79], [1.93, 3.8, 23.97], [1.88, 0.66, 23.82], [0.4, 6.37, 24.28], [3.12, 2.16, 25.16], [5.98, 0.03, 24.76], [5.96, 4.24, 24.9], [2.75, 6.27, 24.96], [5.42, 2.13, 24.99], [3.97, 4.49, 25.99], [4.1, 8.09, 25.88], [5.01, 6.47, 49.51], [0.92, 2.11, 48.05], [0.92, 6.35, 48.16], [4.78, 3.06, 48.65], [3.24, 1.23, 48.57], [3.41, 6.32, 47.73], [0.26, 8.46, 47.03], [4.1, 4.18, 46.41], [3.86, 0.08, 46.33], [1.71, 3.34, 46.07], [0.32, 5.21, 46.04], [1.67, 0.02, 45.12], [4.69, 2.14, 44.84], [0.98, 6.39, 43.86], [0.98, 2.14, 43.85], [4.69, 7.35, 43.86], [3.36, 5.43, 43.86], [3.34, 2.14, 42.89], [0.3, 4.27, 42.53], [4.02, 0.03, 41.57], [4.02, 4.27, 41.56], [1.65, 7.55, 41.56], [0.31, 0.98, 41.56], [1.67, 4.26, 40.6], [4.7, 6.4, 40.24], [0.98, 2.15, 39.28], [0.98, 6.38, 39.27], [4.69, 3.1, 39.27], [3.36, 1.19, 39.27], [3.34, 6.39, 38.31], [0.3, 0.03, 37.95], [4.02, 4.27, 36.99], [4.02, 0.03, 36.98], [1.65, 3.31, 36.98], [0.31, 5.22, 36.98], [1.67, 0.02, 36.02], [4.7, 2.15, 35.66], [0.98, 6.39, 34.69], [0.98, 2.14, 34.69], [4.69, 7.35, 34.69], [3.36, 5.43, 34.69], [3.34, 2.14, 33.73], [0.3, 4.27, 33.37], [4.02, 0.04, 32.4], [4.02, 4.26, 32.41], [1.64, 7.54, 32.4], [0.33, 1.0, 32.41], [1.67, 4.27, 31.45], [4.71, 6.36, 31.13], [1.01, 2.18, 30.13], [0.93, 6.39, 30.11], [4.67, 3.1, 30.04], [3.37, 1.15, 30.13], [3.31, 6.31, 29.22], [0.2, 0.06, 28.85], [3.98, 4.29, 27.9], [4.11, 8.16, 27.8], [1.57, 3.16, 27.78], [0.57, 5.31, 27.74], [1.73, 0.04, 27.08]], "largest_force_eV_per_A": 0.012}, "notes_on_the_results": {"warnings": ["ZnSe₂'s bare levels, and so the dipole, are those of its partly filled plane, and may be far from a real surface's. So may the line-up, where the crystals hardly bond.", "The method joins the film to the table's slab again only where under 0.5 J/m² of work is left, so this joined cell is the search's own, and may not be the lowest. A lower one would have a higher work, and could have another line-up and dipole.", "The comparison with measurements had each search's own bare slabs and joined cell, so it doesn't test a work that is found this way.", "The comparison with measurements had no search of the whole zone, and took every spin–orbit shift from r²SCAN, so it doesn't test how the edges of LaYO₃ are found here."]}, "run_times": ["structure search with the learned potential PET-MAD and D3 (130 atoms): 272 s on 16 vCPUs (AMD EPYC).", "r²SCAN+rVV10 potentials and edges of a bulk crystal in our DFT code, 2 runs (12 to 20 atoms): 4 to 8 s each on 16 vCPUs (AMD EPYC).", "HSE06 band edges of a bulk crystal in our DFT code (20 atoms): 29 s on 60 vCPUs (AMD EPYC).", "HSE06 band edges of a bulk crystal in our DFT code (12 atoms): 35 s on 16 vCPUs (Intel Xeon).", "r²SCAN+rVV10 relaxation of a slab in our DFT code, 3 runs (60 to 130 atoms): 56 to 543 s each on 16 vCPUs (AMD EPYC, Intel Xeon).", "r²SCAN+rVV10 single point of a slab in our DFT code, 3 runs (60 to 130 atoms): 46 to 599 s each on 16 vCPUs (AMD EPYC, Intel Xeon).", "r²SCAN+rVV10 single point of the table's slab in our DFT code (70 atoms): 47 s on 16 vCPUs (AMD EPYC).", "HSE06 band edges of LaYO₃, at listed points and over the zone, in our DFT code (20 atoms): 23 s on 16 vCPUs (AMD EPYC).", "HSE06 band edges of ZnSe₂, at listed points and over the zone, in our DFT code (12 atoms): 25 s on 16 vCPUs (AMD EPYC)."]}